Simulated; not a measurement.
{"formula": "MnZr3Se6", "space_group": "R-3", "property": "altermagnetism and spin splitting", "method": {"name": "r²SCAN", "program": "dft", "known_error": "Its classing of a given order agreed with a second analysis for all 137 antiferromagnets in our tests, so it is as sure as the calculated order and structure."}, "notes": ["The remaining notes are on the crystal's structure and ground state.", "Without a U, r²SCAN can turn an insulating sulfide or selenide with moments into a metal, as r²SCAN did GaV₄S₈ in our tests, though most such metals had no gap in HSE06 either.", "r²SCAN can give a metal moments that are too large, or that the real one lacks, and can choose the wrong order."], "values": {"is_altermagnet": false, "largest_spin_moment_within_a_sphere_μB": 4.17}, "structure": {"cell": {"a": 6.52, "c": 19.052}, "sites": [["Mn", "3a", 0, 0, 0], ["Zr", "3b", 0, 0, 0.5], ["Zr", "6c", 0, 0, 0.1674], ["Se", "18f", 0.0001, 0.3319, 0.5855]], "relaxed_in": "r²SCAN", "starting_structure": "a guess, made by putting other elements into another crystal's structure, and relaxing or resizing it with learned potentials"}, "ground_state": {"method": "r²SCAN", "program": "dft", "energy_above_hull_meV_per_atom": 0, "magnetic_order": "antiferromagnetic"}, "notes_on_the_results": {"notes": ["In the calculated order, spins are opposed in 2/3 of the Mn–Mn pairs at 6.52 Å and in 1/3 at 7.38 Å. The real crystal's pattern can be another.", "It isn't an altermagnet, since a translation takes one spin's atoms to the other's, which makes the two spins' bands the same at every k-point. None of the orders that were searched is one."]}}